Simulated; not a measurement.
{"formula": "Ti6GeBi2", "space_group": "P-62m", "property": "Bader charges", "method": {"name": "r²SCAN, with Bader's analysis of the density", "program": "our DFT code", "known_error": "In our tests on over 100 crystals, our DFT code's and VASP's mean charges of an element differed by 0.01 e in the median, and by about 0.3 e at most, in perchlorates, where our DFT code's match a calculation with all the electrons."}, "notes": ["A Bader charge is not an oxidation state: in a salt it's usually smaller, and in an alloy it also counts how the atoms share the space.", "Our own script averages the atoms' charges, and gives any maximum of the density on a bond between two like atoms of a non-metal or metalloid to those atoms.", "Electrons between the atoms, as in an electride, count as an atom's unless the density has a maximum there.", "The values leave out spin–orbit coupling."], "values": {"mean_charges_e": {"Ti": 0.96, "Ge": -2.33, "Bi": -1.73}, "mean_basin_volumes_Å3": {"Ti": 13.4, "Ge": 24.3, "Bi": 32.2}}, "structure": {"cell": {"a": 7.191, "c": 3.779}, "sites": [["Ti", "3f", 0.3804, 0, 0], ["Ti", "3g", 0.7655, 0, 0.5], ["Ge", "1a", 0, 0, 0], ["Bi", "2d", "1/3", "2/3", 0.5]], "relaxed_in": "r²SCAN", "starting_structure": "a guess, made by putting other elements into another crystal's structure, and relaxing or resizing it with learned potentials"}, "ground_state": {"method": "r²SCAN", "program": "our DFT code", "energy_above_hull_meV_per_atom": 12, "magnetic_order": "none"}, "run_times": {"this_property": ["Our DFT code, r²SCAN single point with Bader charges (9 atoms, 637 k-points): 38 s on 4 vCPUs (AMD EPYC)."]}}